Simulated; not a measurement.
{"material": "amorphous Ge₃₁Se₆₉", "family": "chalcogenide glasses", "design": {"Ge": 31, "As": 0, "Sb": 0, "Si": 0, "Ga": 0, "chalcogens": {"Se": 100}}, "nominal_atomic_percent": {"Ge": 31, "Se": 69.0}, "method": "One small cell of this glass, which a learned potential quenched from the melt. r²SCAN-D3 in the DFT code relaxed the atoms without spin, in a cell whose volume the potential had set, and HSE06 was run on the result. A gap lies between a cell's highest filled and lowest empty levels at Γ. The gap without tail states leaves about four orbitals per hundred atoms out of each band. The formation energy is from the elements' crystals, with no correction. The quench is many orders of magnitude faster than any real melt's, and the glass has no hydrogen or pores, so a deposited film may be denser or lighter. This composition may crystallise or unmix when it is really melted. In tests r²SCAN-D3 lowered the potential's resting cells by 20 to 75 meV/atom, so the potential's structures are approximate.", "check_against_measurements": "None of these values has been checked against measurements.", "atoms_in_the_cell": {"Ge": 25, "Se": 56}, "shows_crystalline_order": false, "formation_energy_ev_per_atom": -0.166, "r2scan_gap_ev": 1.069, "r2scan_gap_without_tail_states_ev": 1.634, "hse06_gap_ev": 1.476, "hse06_gap_without_tail_states_ev": 2.211, "relaxation": {"converged": true, "steps": 21, "energy_change_ev": -2.272, "largest_force_left_ev_per_angstrom": 0.055}, "structure_from_the_learned_potential": {"cubic_cell_side_angstrom": 13.873, "positions_angstrom": {"Ge": [[10.455, 4.792, 2.245], [6.867, 5.396, 3.51], [5.223, 0.391, 4.05], [6.552, 5.39, 11.833], [11.859, 9.659, 0.959], [1.764, 9.144, 5.771], [10.379, 2.094, 13.506], [9.74, 12.906, 1.353], [9.911, 10.777, 7.129], [5.972, 12.863, 9.544], [10.169, 10.323, 10.105], [13.57, 4.723, 10.758], [2.534, 13.872, 2.114], [3.745, 7.085, 4.59], [13.289, 13.468, 0.508], [9.426, 4.106, 5.586], [13.161, 7.629, 12.828], [7.774, 1.842, 11.13], [11.668, 4.215, 7.73], [1.193, 3.351, 8.573], [7.289, 8.371, 11.559], [9.682, 10.909, 3.605], [13.365, 10.615, 7.956], [3.704, 3.705, 3.273], [4.417, 2.042, 9.772]], "Se": [[5.526, 7.346, 3.075], [0.274, 9.167, 0.478], [7.217, 13.412, 11.485], [1.705, 7.969, 3.719], [6.676, 2.717, 9.214], [0.114, 5.402, 12.985], [3.835, 13.63, 10.156], [10.179, 1.752, 11.148], [8.564, 0.949, 0.685], [12.601, 5.877, 2.645], [3.552, 4.852, 5.34], [2.539, 1.04, 13.831], [2.822, 1.537, 4.024], [10.039, 2.898, 3.609], [9.883, 2.669, 7.431], [11.441, 11.983, 13.672], [6.101, 10.531, 8.94], [7.015, 3.301, 12.879], [4.808, 12.96, 6.151], [8.834, 10.124, 12.056], [13.611, 3.198, 6.721], [0.483, 12.703, 2.495], [12.477, 1.815, 0.749], [12.679, 10.541, 10.425], [1.097, 13.401, 12.706], [9.552, 12.294, 8.925], [4.367, 5.409, 10.852], [2.096, 4.623, 1.778], [6.642, 13.718, 7.384], [1.497, 11.886, 7.846], [8.284, 11.068, 1.699], [8.018, 6.478, 10.283], [3.258, 2.547, 7.76], [3.914, 8.466, 6.53], [10.652, 13.088, 3.529], [10.202, 4.466, 13.768], [0.16, 2.399, 10.476], [9.968, 8.73, 8.377], [5.274, 9.486, 10.861], [0.014, 8.424, 7.205], [1.751, 11.511, 5.525], [4.442, 12.555, 2.432], [0.176, 4.084, 3.06], [8.828, 6.469, 2.704], [11.968, 11.592, 6.29], [5.9, 3.547, 2.33], [1.264, 5.625, 9.22], [3.584, 3.325, 11.621], [7.145, 4.766, 5.782], [11.419, 5.224, 9.898], [13.514, 8.254, 10.568], [11.411, 9.297, 3.29], [6.687, 7.106, 13.484], [10.912, 7.858, 13.56], [8.263, 10.515, 5.461], [10.933, 5.857, 6.151]]}}, "structure_relaxed_by_dft": {"cubic_cell_side_angstrom": 13.873, "positions_angstrom": {"Ge": [[10.703, 4.73, 2.269], [7.118, 5.549, 3.534], [5.439, 0.023, 4.072], [6.463, 5.324, 11.912], [11.964, 9.651, 1.137], [1.808, 9.068, 5.267], [10.244, 2.099, 13.399], [9.692, 12.949, 1.68], [10.024, 10.692, 7.362], [5.822, 12.778, 9.508], [9.996, 10.341, 10.354], [13.621, 4.904, 10.709], [2.501, 0.14, 2.205], [4.087, 7.305, 4.5], [13.281, 13.516, 0.575], [9.473, 4.025, 5.582], [13.098, 7.833, 12.749], [7.542, 1.809, 11.055], [11.629, 4.429, 7.683], [1.203, 3.647, 8.443], [7.069, 8.283, 11.689], [9.877, 10.942, 3.891], [13.384, 9.718, 7.817], [3.844, 3.925, 3.057], [4.264, 2.063, 9.633]], "Se": [[6.198, 7.715, 3.552], [0.31, 9.302, 0.488], [7.039, 13.405, 11.475], [2.387, 8.186, 3.127], [6.535, 2.643, 9.086], [13.846, 5.545, 12.958], [3.639, 13.654, 9.817], [9.953, 1.897, 11.049], [8.535, 0.856, 0.689], [12.841, 5.722, 2.85], [3.71, 5.046, 5.12], [2.237, 1.112, 0.018], [3.198, 1.73, 3.917], [10.255, 2.859, 3.632], [10.007, 2.668, 7.444], [11.386, 12.029, 0.137], [5.807, 10.434, 9.108], [6.854, 3.166, 12.88], [4.837, 12.568, 6.013], [8.492, 10.119, 12.166], [13.622, 3.706, 6.603], [0.273, 13.267, 2.773], [12.486, 1.875, 0.261], [12.298, 10.682, 11.067], [1.217, 13.078, 12.972], [9.459, 12.258, 9.062], [4.303, 5.364, 10.88], [2.208, 4.419, 1.406], [6.726, 13.202, 7.334], [1.555, 11.084, 7.787], [8.403, 10.999, 1.987], [7.891, 6.479, 10.359], [3.18, 2.708, 7.607], [3.752, 8.448, 6.52], [10.56, 13.238, 3.846], [10.098, 4.419, 13.859], [0.132, 2.591, 10.304], [9.979, 8.688, 8.677], [5.001, 9.225, 10.944], [13.781, 8.007, 6.109], [1.657, 11.43, 5.479], [4.078, 12.363, 2.59], [0.394, 3.865, 2.855], [9.208, 6.494, 2.881], [12.049, 11.313, 6.424], [5.967, 4.079, 1.996], [1.384, 5.868, 9.291], [3.498, 3.299, 11.516], [7.148, 4.405, 5.609], [11.466, 5.38, 9.847], [13.26, 8.665, 10.424], [11.849, 9.653, 3.483], [6.487, 7.009, 13.617], [10.902, 7.971, 13.771], [8.443, 10.335, 5.63], [10.696, 5.969, 6.133]]}}, "run_times": ["a learned potential's quench at 0.5 K/ps in LAMMPS, 4 melts to a run, 4 runs (400 atoms): 5,438 to 5,579 s each on 4 vCPUs (AMD EPYC).", "a learned potential's quench of 6 small cells in LAMMPS (81 atoms): 203 s on 4 vCPUs (AMD EPYC).", "r²SCAN-D3 relaxation, 6 runs (80 to 81 atoms): 71 to 384 s each on 16 vCPUs (AMD EPYC).", "r²SCAN-D3 single point, 6 runs (80 to 81 atoms): 11 to 34 s each on 16 vCPUs (AMD EPYC, Intel Xeon).", "HSE06 single point, 6 runs (80 to 81 atoms): 32 to 120 s each on 16 vCPUs (AMD EPYC, Intel Xeon)."]}